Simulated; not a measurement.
{"formula": "CdSb2", "space_group": "Pna2_1", "property": "band gap", "method": {"name": "HSE06, without phonons or spin–orbit coupling, but for the values that name the coupling", "program": "dft", "known_error": "In our tests on 150 semiconductors to which it gave 1 to 4 eV, HSE06 missed the measured gap by 0.3 eV on average, and was up to about 1 eV too narrow in ionic ones."}, "notes": ["The change that spin–orbit coupling makes to the gap is from HSE06 made self-consistent with it.", "Coordinates of k are in the reciprocal axes of the conventional cell."], "values": {"band_gap_eV": 1.24, "gap_type": "direct", "valence_top_at": "zone-boundary point k = (0.5, 0.5, 0.5)", "conduction_bottom_at": "zone-boundary point k = (0.5, 0.5, 0.5)", "least_direct_gap_eV": 1.24, "band_gap_with_spin_orbit_eV": 1.2, "least_direct_gap_with_spin_orbit_eV": 1.2}, "structure": {"cell": {"a": 11.131, "b": 6.187, "c": 6.156}, "sites": [["Cd", "4a", 0.1482, 0.1068, 0], ["Sb", "4a", 0.0036, 0.7591, 0.1597], ["Sb", "4a", 0.142, 0.423, 0.3297]], "relaxed_in": "r²SCAN+rVV10", "starting_structure": "a guess, made by putting other elements into another crystal's structure, and relaxing or resizing it with learned potentials"}, "ground_state": {"method": "r²SCAN+rVV10", "program": "dft", "energy_above_hull_meV_per_atom": 38, "band_gap_eV": 0.92, "band_gap_with_spin_orbit_eV": 0.9, "magnetic_order": "none"}, "notes_on_the_results": {"notes": ["The remaining notes are on the crystal's structure and ground state.", "Another structure of this formula, one built by analogy with a form of CdAs₂, in space group I4_122, lies 18 meV per atom below the crystal."]}, "run_times": {"this_property": ["HSE06 single point with band energies (12 atoms, 54 k-points, bands at 8 k-points): 75 s on 32 vCPUs (AMD EPYC).", "HSE06 single point with band energies (12 atoms, 8 k-points, bands at 2 k-points): 22 s on 16 vCPUs (AMD EPYC).", "HSE06+SOC single point with band energies (12 atoms, 8 k-points, bands at 2 k-points): 2.7 min on 32 vCPUs (AMD EPYC).", "Together these used 2.2 vCPU-hours."]}}